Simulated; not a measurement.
{"formula": "Pd3Cu2Zn", "space_group": "P-3m1", "property": "Bader charges", "method": {"name": "r²SCAN, with Bader's analysis of the density", "program": "our DFT code", "known_error": "In our tests on over 100 crystals, our DFT code's and VASP's mean charges of an element differed by 0.01 e in the median, and by about 0.3 e at most, in perchlorates, where our DFT code's match a calculation with all the electrons."}, "notes": ["A Bader charge is not an oxidation state: in a salt it's usually smaller, and in an alloy it also counts how the atoms share the space.", "Our own script averages the atoms' charges, and gives any maximum of the density on a bond between two like atoms of a non-metal or metalloid to those atoms.", "Electrons between the atoms, as in an electride, count as an atom's unless the density has a maximum there."], "caution": "The crystal's structure or ground state is in some doubt; see the notes after the results.", "values": {"mean_charges_e": {"Pd": -0.33, "Cu": 0.23, "Zn": 0.52}, "mean_basin_volumes_Å3": {"Pd": 15.9, "Cu": 11.0, "Zn": 10.7}}, "structure": {"cell": {"a": 4.233, "c": 5.184}, "sites": [["Pd", "1a", 0, 0, 0], ["Pd", "2d", "1/3", "2/3", 0.3362], ["Cu", "2d", "1/3", "2/3", 0.8399], ["Zn", "1b", 0, 0, 0.5]], "relaxed_in": "r²SCAN", "starting_structure": "a guess, made by putting other elements into another crystal's structure, and relaxing or resizing it with learned potentials"}, "ground_state": {"method": "r²SCAN", "program": "our DFT code", "energy_above_hull_meV_per_atom": 0, "magnetic_order": "none"}, "notes_on_the_results": {"notes": ["The remaining notes are on the crystal's structure and ground state.", "Learned potentials relaxed some other structures of this formula and put them higher, and DFT didn't calculate them, so one may still be lower."]}, "run_times": {"this_property": ["Our DFT code, r²SCAN single point with Bader charges (6 atoms, 1,152 k-points): 19 s on 4 vCPUs (AMD EPYC)."]}}